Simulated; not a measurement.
{"series": "The size of Si on a site of P in crystals with a gap, at the charge 0", "what_changes": "the host", "about": "These values are gathered from the members' own records, and the series may have further members that aren't given here. A pair of members is compared in the methods that have both. The methods disagree on it if two put it in opposite orders, each by more than any stated margin, and it's otherwise too close to tell if one is within that margin. Signs are counted likewise. A percentage is null where the mean size is within the margin. Agreement between methods doesn't show that they're right.", "quantities": [{"quantity": "the relaxation volume, in Å³", "methods_and_checks": ["Plane-wave PAW DFT, from supercells' stresses, with each method on its own lattice. Against measurements, and as a share of their mean size, HSE06 missed the volumes of 12 dopants in Si, Ge, GaAs and diamond by 20% on average, the pressure shifts of 16 levels in Si, Ge, GaAs and InP by 19%, and the traceless dipoles of 6 defects in Si and diamond by 26%, with every clear sign right. Most of those levels' shifts are largely the band's own. No other host was checked, and so no oxide or nitride."], "members": [{"member": "zinc-blende GaP", "HSE06": 4.6, "DD-r²SCAN": 4.2, "r²SCAN": 4.0}, {"member": "zinc-blende InP", "HSE06": 5.3, "DD-r²SCAN": 4.9, "r²SCAN": 4.5}], "agreement": {"margin": 0.7, "all methods": {"on_each_member's_sign": {"agree": 2, "disagree": 0}, "on_each_pair's_order": {"agree": 0, "disagree": 0, "too_close_to_tell": 1}}, "DD-r²SCAN against HSE06": {"on_each_member's_sign": {"agree": 2, "disagree": 0}, "on_each_pair's_order": {"agree": 0, "disagree": 0, "too_close_to_tell": 1}, "mean_difference": -0.4, "mean_absolute_difference_as_percent_of_the_mean_size": 8.1, "mean_absolute_difference_in_changes_between_members_as_percent_of_their_mean_size": 0.0}, "r²SCAN against HSE06": {"on_each_member's_sign": {"agree": 2, "disagree": 0}, "on_each_pair's_order": {"agree": 0, "disagree": 0, "too_close_to_tell": 1}, "mean_difference": -0.7, "mean_absolute_difference_as_percent_of_the_mean_size": 14.1, "mean_absolute_difference_in_changes_between_members_as_percent_of_their_mean_size": 28.6}}}]}